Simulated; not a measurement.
{"material": "P-62m SrP(10-10) on P31c Ge₃N₄(10-10)", "family": "junctions of semiconductors and insulators", "design": {"substrate": "Ge3N4", "film": "SrP", "fit": 1}, "method": "One abrupt interface between two stoichiometric slabs in vacuum, at 0 K, with the film strained to the substrate. Indices are on the axes of each space group's standard setting. Each crystal was relaxed beforehand in r²SCAN+rVV10 in VASP. The learned potential PET-MAD ranked its faces and endings, and with D3 chose the arrangement, and but for magnetic metals and some other magnets set the film's thinning and inner displacements and each slab's far face, which DFT holds as they are. r²SCAN+rVV10 in our DFT code (PAW, 480 eV, dipole correction) relaxed up to 6 Å on each side of the interface, and the same atoms of each slab alone, for up to three pairs of endings. The values are those of the pair with the highest work of separation less the cost of its two cuts, which is the potential's less what the bare slabs gain in DFT. Band edges are those of the unstrained bulk crystals in HSE06, plus any spin–orbit shift from r²SCAN in VASP, lined up by the atoms' potentials in each slab's middle, and followed to the interface along any field there.", "check_against_measurements": {"summary": "The valence offsets were compared with published measurements on 103 pairs, whatever face was measured, and the conduction offsets on 40, many of them derived from measured gaps. They were 0.91 and 0.93 eV off (root mean square). Half of the valence offsets were within 0.38 eV, but 19 missed by over 1 eV, and the worst by 3.9 eV. Sorted afterwards, those with a face that is said to be made neutral by a partly filled plane, or with a warning of a field, did no better than predicting no change, and those with a gap of over 6 eV were about 1.2 eV off. The work and the dipole are unchecked. About a fifth of the library was added after this comparison: most of its magnets, ordered alloys and semimetals, every crystal of over 24 atoms, and those with Pr, Nd or a noble gas.", "properties": {"valence offset": {"bar": "missed, with a mean error in a change of 0.92 eV, against a bar of 0.35 and 1.76 for predicting no change", "least_change_taken_as_resolved": "0.95 eV"}, "conduction offset": {"bar": "missed, with a mean error in a change of 0.70 eV, against a bar of 0.35 and 1.42 for predicting no change", "least_change_taken_as_resolved": "0.95 eV"}}}, "warnings": ["Only those faces of Ge₃N₄ that have small cells were tried, so it may have one of lower energy.", "Nothing tests how far the two crystals would react in time, or whether this interface could be grown. Other faces, endings or oxygen contents can give very different values."], "caution": "Some of these results are doubtful; see the notes after them.", "substrate": {"formula": "Ge3N4", "space_group": "P31c", "lattice_lengths_A": [8.207, 8.207, 5.936], "face": "(10-10)", "cells_in_the_ending": 1, "outer_planes_before_relaxing": "Ge, GeN at 0.7 Å, N₄ at 1.3 Å, Ge at 1.8 Å (the cut goes through a plane of Ge₂, and leaves it partly filled, with Ge)", "on_the_relaxed_bare_face": "each element's outermost atom lies at a depth of 0.0 Å for Ge and 0.1 Å for N", "hse06_gap_eV": 3.82, "r2scan_rvv10_gap_without_spin_orbit_coupling_eV": 2.77, "spin_orbit_coupling_included": true, "bare_ionisation_energy_eV": 6.61, "bare_electron_affinity_eV": 2.78}, "film": {"formula": "SrP", "space_group": "P-62m", "lattice_lengths_A": [8.055, 8.055, 6.027], "face": "(10-10)", "cells_in_the_ending": 1, "outer_planes_before_relaxing": "SrP₂, Sr at 0.4 Å, Sr₂P₂ at 2.5 Å", "on_the_relaxed_bare_face": "each element's outermost atom lies at a depth of 0.0 Å for Sr and 0.2 Å for P", "note": "The lattice lengths are the unstrained crystal's, and the bare levels the strained film's.", "hse06_gap_eV": 1.14, "r2scan_rvv10_gap_without_spin_orbit_coupling_eV": 0.73, "spin_orbit_coupling_included": true, "bare_ionisation_energy_eV": 3.22, "bare_electron_affinity_eV": 2.08}, "fit": "1 cell of SrP(10-10) on 1 of Ge₃N₄(10-10), with [0001] along [0001], in 48.7 Å² and 132 atoms; the film is strained by +1.9% and −1.5% in the plane and −0.1% along its normal", "values": {"valence_offset_eV": 2.52, "conduction_offset_eV": -0.17, "work_of_separation_J_per_m2": 2.7, "shortest_distance_across_A": 2.25, "interface_dipole_eV": -0.87, "alignment": "straddling (type I), with the lower conduction edge in SrP and the higher valence edge in SrP"}, "standard_errors": {"valence_offset_eV": 0.1, "conduction_offset_eV": 0.1, "interface_dipole_eV": 0.1}, "definitions": {"valence_offset_eV": "The film's valence edge less the substrate's.", "conduction_offset_eV": "The film's conduction edge less the substrate's.", "work_of_separation_J_per_m2": "The energy to part the interface into two relaxed slabs, with the film still strained.", "shortest_distance_across_A": "The shortest distance between an atom of the substrate and one of the film.", "interface_dipole_eV": "How far joining raises the film's levels against the substrate's, from where a common vacuum level puts them.", "standard_errors": "Rough allowances for tied endings, a field in a slab, charge in r²SCAN's bands or a semimetal's gap on the k-mesh. They aren't statistical, and leave out the method's own error."}, "search": ["the learned potential PET-MAD, with D3's dispersion, relaxed 32 placings, and has a work of separation of 2.73 J/m² for this one", "Ge₃N₄ ends, before relaxing and in one cell of its face, in Ge, GeN at 0.7 Å, N₄ at 1.3 Å, Ge at 1.8 Å (the cut goes through a plane of Ge₂, and leaves it partly filled, with Ge)", "SrP ends, before relaxing and in one cell of its face, in SrP₂, Sr at 0.4 Å, Sr₂P₂ at 2.5 Å"], "other_endings": [], "bonding": "shortest distance across 2.25 Å (P–Ge, the film's atom first); contacts within 1.17 times their covalent radii and 0.7 Å of both atoms' shortest: P–Ge 4.1 per nm² at 2.25–2.28 Å, Sr–N 12.3 per nm² at 2.50–3.11 Å", "structure": {"cell_A": [[5.936, 0.0, 0.0], [0.0, 8.207, 0.0], [0.0, 0.0, 61.44]], "symbols": "Ge Ge N N N N N Ge Ge Ge Ge N N N N N N Ge Ge Ge Ge N N N N N Ge Ge Ge Ge N N N N N Ge Ge Ge Ge N N N N N N Ge Ge Ge Ge N N N N N Ge Ge Ge Ge N N N N N Ge Ge Ge Ge N N N N N N Ge Ge Ge Ge N N N N N Ge Ge Sr P P Sr Sr Sr P P Sr P P Sr Sr P P Sr Sr Sr P P Sr P P Sr Sr P P Sr Sr Sr P P Sr P P Sr Sr P P Sr Sr Sr P P Sr P P Sr", "substrate_atoms": 84, "positions_from_the_learned_potential_A": [[5.86, 0.8, 6.88], [2.75, 2.47, 7.57], [1.71, 1.06, 7.02], [4.51, 1.73, 7.51], [2.25, 4.08, 7.23], [0.11, 7.28, 7.46], [3.15, 6.63, 7.85], [1.81, 7.74, 8.12], [4.75, 6.83, 8.68], [4.68, 1.7, 9.42], [2.81, 4.95, 8.7], [4.6, 5.16, 9.41], [3.07, 2.53, 9.52], [1.7, 0.0, 9.89], [4.73, 8.18, 9.93], [0.21, 2.6, 9.93], [1.56, 5.28, 10.07], [5.91, 4.37, 10.41], [1.73, 1.73, 10.47], [1.75, 6.82, 11.06], [4.73, 7.85, 11.7], [0.26, 6.89, 12.12], [3.23, 6.92, 12.13], [5.56, 4.1, 12.23], [1.62, 1.78, 12.3], [4.58, 1.23, 12.62], [5.93, 2.44, 12.91], [5.93, 5.53, 13.34], [2.97, 1.42, 13.5], [2.97, 6.54, 13.92], [1.62, 5.33, 14.21], [4.58, 5.88, 14.53], [2.6, 8.21, 14.6], [0.26, 2.81, 14.7], [3.23, 2.78, 14.72], [1.76, 3.77, 15.17], [4.73, 2.71, 15.78], [4.73, 5.83, 16.36], [2.97, 0.25, 16.39], [4.58, 1.1, 16.65], [3.23, 6.72, 16.95], [1.77, 4.1, 16.97], [4.73, 4.1, 16.97], [0.26, 6.72, 16.99], [1.62, 1.1, 17.29], [5.93, 0.25, 17.56], [1.76, 5.83, 17.58], [1.76, 2.71, 18.16], [4.73, 3.77, 18.77], [0.26, 2.78, 19.23], [3.23, 2.81, 19.24], [5.56, 0.0, 19.34], [1.62, 5.88, 19.41], [4.58, 5.33, 19.73], [5.93, 6.54, 20.02], [5.93, 1.42, 20.44], [2.97, 5.53, 20.6], [2.97, 2.44, 21.03], [1.62, 1.23, 21.32], [4.58, 1.78, 21.64], [2.6, 4.1, 21.71], [0.26, 6.92, 21.81], [3.23, 6.89, 21.82], [1.76, 7.87, 22.24], [4.74, 6.84, 22.89], [4.72, 1.79, 23.46], [2.99, 4.42, 23.46], [4.58, 5.29, 23.93], [3.24, 2.71, 24.12], [1.75, 0.03, 24.02], [4.71, 0.04, 24.03], [0.26, 2.73, 23.99], [1.72, 5.2, 24.63], [0.03, 4.37, 24.86], [1.71, 1.77, 24.53], [1.68, 6.95, 25.33], [4.76, 7.84, 25.81], [0.26, 6.99, 26.41], [3.09, 7.22, 26.55], [5.64, 4.06, 26.66], [1.63, 1.84, 26.38], [4.49, 1.31, 26.58], [5.92, 2.32, 27.16], [2.87, 0.82, 27.29], [4.24, 8.12, 54.56], [0.15, 5.88, 54.37], [2.38, 5.88, 54.36], [1.27, 3.2, 54.33], [1.27, 7.49, 52.11], [4.24, 4.7, 52.18], [5.37, 1.77, 52.28], [3.1, 1.77, 52.28], [1.27, 3.04, 50.04], [0.12, 5.86, 49.86], [2.42, 5.86, 49.86], [4.24, 0.3, 49.68], [4.24, 4.4, 47.71], [0.12, 1.76, 47.53], [2.42, 1.76, 47.53], [1.27, 7.14, 47.35], [1.27, 3.34, 45.21], [4.24, 0.58, 45.21], [5.36, 5.87, 45.21], [3.11, 5.86, 45.21], [1.27, 7.14, 43.08], [0.12, 1.76, 42.89], [2.42, 1.76, 42.89], [4.24, 4.4, 42.71], [4.24, 0.29, 40.75], [0.12, 5.87, 40.57], [2.42, 5.86, 40.57], [1.27, 3.04, 40.38], [1.27, 7.45, 38.25], [4.24, 4.68, 38.25], [5.36, 1.76, 38.25], [3.11, 1.76, 38.25], [1.27, 3.04, 36.11], [0.12, 5.86, 35.93], [2.42, 5.86, 35.92], [4.24, 0.3, 35.75], [4.24, 4.4, 33.78], [0.12, 1.76, 33.6], [2.42, 1.76, 33.6], [1.28, 7.11, 33.36], [1.27, 3.46, 31.33], [4.25, 0.43, 31.46], [5.32, 5.85, 31.35], [3.09, 5.8, 31.15], [0.87, 6.76, 28.83], [0.21, 1.55, 29.3], [2.4, 1.41, 29.41], [3.15, 4.16, 26.71]], "relaxed_positions_A": [[5.86, 0.8, 6.88], [2.75, 2.47, 7.57], [1.71, 1.06, 7.02], [4.51, 1.73, 7.51], [2.25, 4.08, 7.23], [0.11, 7.28, 7.46], [3.15, 6.63, 7.85], [1.81, 7.74, 8.12], [4.75, 6.83, 8.68], [4.68, 1.7, 9.42], [2.81, 4.95, 8.7], [4.6, 5.16, 9.41], [3.07, 2.53, 9.52], [1.7, 0.0, 9.89], [4.73, 8.18, 9.93], [0.21, 2.6, 9.93], [1.56, 5.28, 10.07], [5.91, 4.37, 10.41], [1.73, 1.73, 10.47], [1.75, 6.82, 11.06], [4.73, 7.85, 11.7], [0.26, 6.89, 12.12], [3.23, 6.92, 12.13], [5.56, 4.1, 12.23], [1.62, 1.78, 12.3], [4.58, 1.23, 12.62], [5.93, 2.44, 12.91], [5.93, 5.53, 13.34], [2.97, 1.42, 13.5], [2.97, 6.54, 13.92], [1.62, 5.33, 14.21], [4.58, 5.88, 14.53], [2.6, 8.21, 14.6], [0.26, 2.81, 14.7], [3.23, 2.78, 14.72], [1.76, 3.77, 15.17], [4.73, 2.71, 15.78], [4.73, 5.83, 16.36], [2.97, 0.25, 16.39], [4.58, 1.1, 16.65], [3.23, 6.72, 16.95], [1.77, 4.1, 16.97], [4.73, 4.1, 16.97], [0.26, 6.72, 16.99], [1.62, 1.1, 17.29], [5.93, 0.25, 17.56], [1.76, 5.83, 17.58], [1.76, 2.71, 18.16], [4.73, 3.77, 18.77], [0.26, 2.78, 19.23], [3.23, 2.81, 19.24], [5.56, 0.0, 19.34], [1.62, 5.88, 19.41], [4.58, 5.33, 19.73], [5.93, 6.54, 20.02], [5.93, 1.42, 20.44], [2.97, 5.53, 20.6], [2.97, 2.44, 21.03], [1.62, 1.23, 21.32], [4.58, 1.78, 21.64], [2.6, 4.1, 21.71], [0.26, 6.92, 21.81], [3.23, 6.89, 21.82], [1.76, 7.87, 22.26], [4.73, 6.84, 22.9], [4.73, 1.78, 23.48], [2.98, 4.41, 23.48], [4.58, 5.29, 23.92], [3.24, 2.7, 24.11], [1.77, 0.02, 24.03], [4.74, 0.04, 24.04], [0.26, 2.73, 23.99], [1.71, 5.19, 24.63], [0.01, 4.37, 24.87], [1.71, 1.77, 24.55], [1.69, 6.94, 25.35], [4.78, 7.83, 25.83], [0.27, 6.98, 26.44], [3.1, 7.23, 26.55], [5.62, 4.06, 26.66], [1.62, 1.83, 26.38], [4.49, 1.31, 26.57], [5.92, 2.32, 27.17], [2.87, 0.82, 27.31], [4.22, 8.17, 54.62], [0.13, 5.93, 54.42], [2.36, 5.92, 54.42], [1.25, 3.24, 54.38], [1.25, 7.53, 52.16], [4.22, 4.75, 52.23], [5.35, 1.82, 52.33], [3.08, 1.82, 52.33], [1.25, 3.08, 50.09], [0.1, 5.91, 49.91], [2.4, 5.9, 49.91], [4.22, 0.34, 49.73], [4.21, 4.44, 47.77], [0.1, 1.81, 47.59], [2.4, 1.8, 47.59], [1.25, 7.18, 47.4], [1.25, 3.39, 45.26], [4.21, 0.62, 45.27], [5.34, 5.91, 45.27], [3.09, 5.9, 45.27], [1.25, 7.18, 43.13], [0.1, 1.8, 42.94], [2.4, 1.8, 42.94], [4.22, 4.44, 42.76], [4.21, 0.34, 40.8], [0.1, 5.91, 40.62], [2.4, 5.91, 40.62], [1.25, 3.08, 40.44], [1.25, 7.49, 38.3], [4.21, 4.72, 38.3], [5.34, 1.81, 38.3], [3.09, 1.8, 38.3], [1.25, 3.08, 36.16], [0.1, 5.91, 35.98], [2.4, 5.9, 35.98], [4.22, 0.34, 35.8], [4.21, 4.44, 33.83], [0.1, 1.81, 33.66], [2.4, 1.8, 33.66], [1.26, 7.15, 33.42], [1.24, 3.51, 31.4], [4.23, 0.49, 31.5], [5.3, 5.91, 31.41], [3.07, 5.85, 31.15], [0.88, 6.8, 28.92], [0.21, 1.61, 29.32], [2.41, 1.5, 29.4], [3.13, 4.17, 26.84]], "largest_force_eV_per_A": 0.017}, "notes_on_the_results": {"warnings": ["The slab of Ge₃N₄ carries a field, by which its levels are put 0.47 eV lower at the interface than in its middle. The values are less sure for that.", "Alone, the slab of Ge₃N₄ has states deep in its gap, as a face that isn't fully reconstructed does. Its bare levels, the dipole and the work may therefore be far from a real surface's, and so may the line-up where the crystals hardly bond.", "The slab of SrP carries a field, by which its levels are put 0.48 eV higher at the interface than in its middle. The values are less sure for that.", "Alone, the slab of SrP has states deep in its gap, as a face that isn't fully reconstructed does. Its bare levels, the dipole and the work may therefore be far from a real surface's, and so may the line-up where the crystals hardly bond.", "The joined cell has next to no gap in r²SCAN, so the offsets depend on how the states there are filled.", "The joined cell has rearranged, moving an atom of Sr in SrP by 2.3 Å, and another search could end elsewhere.", "The crystals have begun to react or mix, and the values include that. These atoms have lost at least half of their shortest bonds to their own crystal, and are bonded to the other: 1 Sr of SrP (from P to N)."]}, "run_times": ["structure search with the learned potential PET-MAD and D3 (132 atoms): 564 s on 16 vCPUs (AMD EPYC).", "r²SCAN+rVV10 potentials and edges of a bulk crystal in our DFT code, 2 runs (12 to 28 atoms): 7 to 26 s each on 16 vCPUs (AMD EPYC).", "HSE06 band edges of a bulk crystal in our DFT code (28 atoms): 16 s on 60 vCPUs (AMD EPYC).", "HSE06 band edges of a bulk crystal in our DFT code (12 atoms): 15 s on 16 vCPUs (AMD EPYC).", "r²SCAN+rVV10 relaxation of a slab in our DFT code, 3 runs (48 to 132 atoms): 59 to 279 s each on 16 vCPUs (AMD EPYC).", "r²SCAN+rVV10 single point of a slab in our DFT code, 3 runs (48 to 132 atoms): 30 to 253 s each on 16 vCPUs (AMD EPYC)."]}